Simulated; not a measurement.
{"material": "Fm-3m MgO(100) on Pnnm RuAs₂(101)", "family": "junctions of semiconductors and insulators", "design": {"substrate": "RuAs2", "film": "MgO", "fit": 1}, "method": "One abrupt interface between two stoichiometric slabs in vacuum, at 0 K, with the film strained to the substrate. Each crystal was relaxed beforehand in r²SCAN+rVV10 in VASP. The learned potential PET-MAD ranked its faces and endings, and with D3 chose the arrangement, and but for a ferromagnet set the film's thinning and inner displacements and each slab's far face, which DFT holds as they are. r²SCAN+rVV10 in our DFT code (PAW, 480 eV, dipole correction) relaxed up to 6 Å on each side of the interface, and the same atoms of each slab alone, for up to three pairs of endings. The values are those of the pair with the highest work of separation less what its two cuts cost in the potential. Band edges are those of the unstrained bulk crystals in HSE06, plus any spin–orbit shift from r²SCAN in VASP, lined up by the atoms' potentials in each slab's middle, and followed to the interface along any field there.", "check_against_measurements": {"summary": "The valence offsets were compared with published measurements on 103 pairs, whatever face was measured, and the conduction offsets on 40, many of them derived from measured gaps. They were 0.91 and 0.93 eV off (root mean square). Half of the valence offsets were within 0.38 eV, but 19 missed by over 1 eV, and the worst by 3.9 eV. Sorted afterwards, those with a face that is said to be made neutral by a partly filled plane, or with a warning of a field, did no better than predicting no change, and those with a gap of over 6 eV were about 1.2 eV off. The work and the dipole are unchecked. About a fifth of the library was added after this comparison: most of its magnets, ordered alloys and semimetals, every crystal of over 24 atoms, and those with Pr, Nd or a noble gas.", "properties": {"valence offset": {"bar": "missed, with a mean error in a change of 0.92 eV, against a bar of 0.35 and 1.76 for predicting no change", "least_change_taken_as_resolved": "0.95 eV"}, "conduction offset": {"bar": "missed, with a mean error in a change of 0.70 eV, against a bar of 0.35 and 1.42 for predicting no change", "least_change_taken_as_resolved": "0.95 eV"}}}, "known_limit": "Our DFT code often warns that a k-mesh, which is shifted off Γ, lacks the crystal's symmetry. For 107 bulk crystals with that warning, the HSE06 gaps were within 0.1 eV of VASP's. Its effect on the slabs is untested.", "warnings": ["Nothing tests whether the two crystals would react, or whether this interface could be grown. Other faces, endings or oxygen contents can give very different values."], "caution": "Some of these results are doubtful; see the notes after them.", "substrate": {"formula": "RuAs2", "space_group": "Pnnm", "lattice_lengths_A": [5.427, 6.193, 2.992], "face": "(101)", "cells_in_the_ending": 1, "outer_planes_before_relaxing": "As₂, Ru₂ at 0.4 Å, As₂ at 0.9 Å, As₂ at 2.6 Å", "hse06_gap_eV": 1.0, "spin_orbit_coupling_included": true, "bare_ionisation_energy_eV": 5.3, "bare_electron_affinity_eV": 4.31}, "film": {"formula": "MgO", "space_group": "Fm-3m", "lattice_lengths_A": [4.185, 4.185, 4.185], "face": "(100)", "cells_in_the_ending": 1, "outer_planes_before_relaxing": "MgO, MgO at 2.1 Å", "hse06_gap_eV": 6.69, "spin_orbit_coupling_included": false, "bare_ionisation_energy_eV": 6.25, "bare_electron_affinity_eV": -0.45}, "fit": "9 cells of MgO(100) on 2 of RuAs₂(101), with [01-1] along [1-1-1], in 76.8 Å² and 270 atoms; the film is strained by −1.3% and −1.3% in the plane and +1.0% along its normal", "values": {"valence_offset_eV": -1.85, "conduction_offset_eV": 3.85, "work_of_separation_J_per_m2": 0.53, "shortest_distance_across_A": 2.76, "interface_dipole_eV": -0.91, "alignment": "straddling (type I), with the lower conduction edge in RuAs₂ and the higher valence edge in RuAs₂"}, "standard_errors": {}, "definitions": {"valence_offset_eV": "The film's valence edge less the substrate's.", "conduction_offset_eV": "The film's conduction edge less the substrate's.", "work_of_separation_J_per_m2": "The energy to part the interface into two relaxed slabs, with the film still strained.", "shortest_distance_across_A": "The shortest distance between an atom of the substrate and one of the film.", "interface_dipole_eV": "How far joining raises the film's levels against the substrate's, from where a common vacuum level puts them."}, "search": ["the learned potential PET-MAD, with D3's dispersion, relaxed 32 placings, and has a work of separation of 0.84 J/m² for this one", "RuAs₂ ends, before relaxing and in one cell of its face, in As₂, Ru₂ at 0.4 Å, As₂ at 0.9 Å, As₂ at 2.6 Å", "MgO ends, before relaxing and in one cell of its face, in MgO, MgO at 2.1 Å"], "other_endings": [], "bonding": "shortest distance across 2.76 Å (O–As, the film's atom first); contacts within 1.17 times their covalent radii and 0.7 Å of both atoms' shortest: Mg–As 2.6 per nm² at 2.93 Å, Mg–Ru 2.6 per nm² at 3.23–3.36 Å", "structure": {"cell_A": [[6.193, 6.197, 0.0], [-6.193, 6.197, 0.0], [0.0, 0.0, 56.0]], "symbols": "As As Ru Ru As As As As Ru Ru As As As As Ru Ru As As As As Ru Ru As As As As Ru Ru As As As As Ru Ru As As As As Ru Ru As As As As Ru Ru As As As As Ru Ru As As As As Ru Ru As As As As Ru Ru As As As As Ru Ru As As As As Ru Ru As As As As Ru Ru As As As As Ru Ru As As As As Ru Ru As As As As Ru Ru As As As As Ru Ru As As Mg O Mg O Mg O Mg O Mg O Mg O Mg O Mg O Mg O Mg O Mg O Mg O Mg O Mg O Mg O Mg O Mg O Mg O Mg O Mg O Mg O Mg O Mg O Mg O Mg O Mg O Mg O Mg O Mg O Mg O Mg O Mg O Mg O Mg O Mg O Mg O Mg O Mg O Mg O Mg O Mg O Mg O Mg O Mg O Mg O Mg O Mg O Mg O Mg O Mg O Mg O Mg O Mg O Mg O Mg O Mg O Mg O Mg O Mg O Mg O Mg O Mg O Mg O Mg O Mg O Mg O Mg O Mg O Mg O Mg O Mg O Mg O Mg O Mg O Mg O Mg O Mg O Mg O Mg O Mg O Mg O", "substrate_atoms": 108, "positions_from_the_learned_potential_A": [[2.25, 4.58, 7.35], [0.85, 1.48, 7.36], [0.07, 5.45, 7.83], [-3.16, 8.54, 7.83], [3.94, 6.29, 7.94], [-0.84, 9.39, 7.94], [2.27, 3.12, 9.92], [-5.36, 6.22, 9.92], [-0.01, 3.92, 10.35], [-3.08, 7.02, 10.35], [3.94, 4.77, 10.75], [-0.84, 7.86, 10.75], [-3.92, 7.85, 12.5], [0.83, 4.76, 12.5], [0.0, 2.47, 12.95], [3.1, 5.57, 12.95], [-2.27, 9.48, 13.39], [-0.83, 6.38, 13.39], [-3.92, 6.41, 15.12], [0.83, 3.31, 15.12], [0.0, 1.02, 15.57], [3.1, 4.12, 15.57], [-2.27, 8.03, 16.01], [-0.83, 11.13, 16.01], [2.27, 4.97, 17.74], [0.83, 1.87, 17.74], [-0.0, 5.78, 18.19], [-3.1, 8.88, 18.19], [-2.27, 6.59, 18.63], [-0.83, 9.69, 18.63], [2.27, 3.52, 20.36], [-5.37, 6.62, 20.36], [0.0, 4.33, 20.81], [-3.1, 7.43, 20.81], [3.92, 5.14, 21.25], [-0.83, 8.24, 21.25], [-3.92, 8.28, 22.98], [0.83, 5.18, 22.98], [-0.0, 2.89, 23.43], [3.1, 5.99, 23.43], [-2.27, 9.9, 23.87], [-0.83, 6.8, 23.87], [-3.94, 6.8, 25.61], [0.84, 3.7, 25.6], [0.01, 1.44, 26.03], [3.08, 4.54, 26.02], [-2.26, 8.45, 26.42], [-0.83, 11.54, 26.44], [2.24, 5.26, 28.36], [0.85, 2.14, 28.36], [-0.07, 12.27, 28.58], [-3.04, 9.2, 28.52], [-2.25, 6.98, 28.96], [-0.87, 10.05, 28.96], [-3.95, 4.58, 7.35], [0.85, 7.68, 7.36], [0.07, 11.64, 7.83], [3.03, 8.54, 7.83], [-2.25, 6.29, 7.94], [-0.84, 3.19, 7.94], [2.27, 9.32, 9.92], [0.83, 6.22, 9.92], [-0.01, 10.12, 10.35], [3.11, 7.02, 10.35], [-2.25, 4.77, 10.75], [-0.84, 1.67, 10.75], [2.27, 7.85, 12.5], [0.83, 10.95, 12.5], [0.0, 8.66, 12.95], [-3.1, 5.57, 12.95], [-2.27, 3.28, 13.39], [5.37, 6.38, 13.39], [2.27, 6.41, 15.12], [0.83, 9.51, 15.12], [-0.0, 7.22, 15.57], [-3.1, 4.12, 15.57], [3.92, 8.03, 16.01], [-0.83, 4.93, 16.01], [-3.92, 4.97, 17.74], [0.83, 8.07, 17.74], [-0.0, 11.97, 18.19], [3.1, 8.88, 18.19], [3.92, 6.59, 18.63], [-0.83, 3.49, 18.63], [2.27, 9.72, 20.36], [0.83, 6.62, 20.36], [0.0, 10.53, 20.81], [3.1, 7.43, 20.81], [-2.27, 5.14, 21.25], [-0.83, 2.04, 21.25], [2.27, 8.28, 22.98], [0.83, 11.37, 22.98], [-0.0, 9.09, 23.43], [-3.1, 5.99, 23.43], [-2.27, 3.7, 23.87], [5.37, 6.8, 23.87], [2.26, 6.81, 25.61], [0.84, 9.9, 25.61], [0.02, 7.65, 26.04], [-3.1, 4.55, 26.05], [3.92, 8.45, 26.46], [-0.82, 5.35, 26.44], [-3.95, 5.25, 28.39], [0.86, 8.35, 28.37], [-0.07, 6.11, 28.57], [3.19, 9.19, 28.62], [3.95, 6.93, 28.93], [-0.81, 3.85, 28.93], [-2.77, 9.35, 48.63], [-0.71, 9.35, 48.65], [-0.71, 9.35, 46.53], [-2.77, 9.35, 46.51], [1.36, 9.35, 44.42], [-0.71, 9.35, 44.4], [-0.7, 9.35, 42.31], [-0.7, 11.42, 42.31], [-2.77, 9.35, 40.19], [-0.7, 9.35, 40.19], [-0.7, 9.35, 38.08], [-0.7, 7.28, 38.08], [-2.77, 9.35, 35.95], [-0.71, 9.35, 35.99], [-0.71, 9.35, 33.83], [-2.76, 9.34, 33.87], [-2.77, 9.35, 31.65], [-0.69, 9.34, 31.72], [-0.71, 11.41, 48.63], [-4.83, 5.22, 48.65], [-4.83, 5.22, 46.53], [-0.71, 11.41, 46.51], [-2.77, 5.22, 44.42], [-4.83, 5.22, 44.4], [-4.83, 5.22, 42.31], [-4.83, 7.28, 42.31], [-0.7, 11.42, 40.19], [-4.83, 5.22, 40.19], [-4.83, 5.22, 38.08], [1.36, 9.35, 38.08], [-0.71, 11.41, 35.95], [-4.83, 5.22, 36.0], [-4.84, 5.22, 33.84], [-0.71, 11.41, 33.88], [-0.7, 11.44, 31.68], [-4.83, 5.22, 31.78], [-4.83, 7.28, 48.63], [-2.77, 7.28, 48.65], [-2.77, 7.28, 46.53], [-4.83, 7.28, 46.51], [-0.71, 7.28, 44.42], [-2.77, 7.28, 44.4], [-2.77, 7.28, 42.31], [-2.77, 9.35, 42.31], [-4.83, 7.28, 40.19], [-2.77, 7.28, 40.19], [-2.77, 7.28, 38.08], [-2.77, 5.22, 38.08], [-4.83, 7.28, 35.95], [-2.77, 7.28, 36.0], [-2.76, 7.28, 33.84], [-4.83, 7.28, 33.89], [-4.84, 7.28, 31.71], [-2.77, 7.26, 31.75], [-0.71, 7.28, 48.63], [1.36, 7.28, 48.65], [1.36, 7.28, 46.53], [-0.71, 7.28, 46.51], [3.42, 7.28, 44.42], [1.36, 7.28, 44.4], [1.36, 7.28, 42.31], [1.36, 9.35, 42.31], [-0.7, 7.28, 40.19], [1.36, 7.28, 40.19], [1.36, 7.28, 38.08], [1.36, 5.22, 38.08], [-0.7, 7.29, 35.95], [1.36, 7.28, 36.0], [1.35, 7.28, 33.84], [-0.71, 7.29, 33.88], [-0.69, 7.26, 31.69], [1.36, 7.28, 31.77], [1.36, 9.35, 48.63], [-2.77, 3.15, 48.65], [-2.77, 3.15, 46.53], [1.36, 9.35, 46.51], [-0.71, 3.15, 44.42], [-2.77, 3.15, 44.4], [-2.77, 3.15, 42.31], [-2.77, 5.22, 42.31], [1.36, 9.35, 40.19], [-2.77, 3.15, 40.19], [-2.77, 3.15, 38.08], [3.42, 7.28, 38.08], [1.36, 9.35, 35.95], [-2.77, 3.15, 36.0], [-2.78, 3.15, 33.86], [1.35, 9.35, 33.88], [1.36, 9.35, 31.71], [-2.79, 3.16, 31.78], [-2.77, 5.21, 48.63], [-0.71, 5.22, 48.65], [-0.71, 5.22, 46.53], [-2.77, 5.22, 46.51], [1.36, 5.22, 44.42], [-0.71, 5.22, 44.4], [-0.7, 5.22, 42.31], [-0.7, 7.28, 42.31], [-2.77, 5.22, 40.19], [-0.7, 5.22, 40.19], [-0.7, 5.22, 38.08], [-0.7, 3.15, 38.08], [-2.77, 5.22, 35.96], [-0.7, 5.22, 36.0], [-0.7, 5.22, 33.86], [-2.77, 5.22, 33.9], [-2.77, 5.2, 31.75], [-0.71, 5.21, 31.82], [1.36, 5.21, 48.63], [3.42, 5.22, 48.65], [3.42, 5.22, 46.53], [1.36, 5.22, 46.51], [-0.71, 11.41, 44.42], [3.42, 5.22, 44.4], [3.42, 5.22, 42.31], [3.42, 7.28, 42.31], [1.36, 5.22, 40.19], [3.42, 5.22, 40.19], [3.42, 5.22, 38.08], [-2.77, 9.35, 38.08], [1.36, 5.22, 35.95], [3.43, 5.22, 35.99], [3.42, 5.21, 33.83], [1.36, 5.21, 33.89], [1.36, 5.21, 31.69], [3.42, 5.22, 31.77], [3.42, 7.28, 48.63], [-0.71, 1.08, 48.65], [-0.71, 1.08, 46.53], [3.42, 7.28, 46.51], [-4.83, 7.28, 44.42], [-0.71, 1.09, 44.4], [-0.7, 1.09, 42.31], [-0.7, 3.15, 42.31], [3.42, 7.28, 40.19], [-0.7, 1.09, 40.19], [-0.7, 1.09, 38.08], [-0.7, 11.42, 38.08], [3.42, 7.28, 35.96], [-0.7, 1.08, 36.0], [-0.7, 1.08, 33.85], [3.42, 7.28, 33.89], [3.41, 7.29, 31.74], [-0.7, 1.1, 31.8], [-0.71, 3.15, 48.63], [1.36, 3.15, 48.65], [1.36, 3.15, 46.53], [-0.71, 3.15, 46.51], [-2.77, 9.35, 44.42], [1.36, 3.15, 44.4], [1.36, 3.15, 42.31], [1.36, 5.22, 42.31], [-0.7, 3.15, 40.19], [1.36, 3.15, 40.19], [1.36, 3.15, 38.08], [-4.83, 7.28, 38.08], [-0.7, 3.15, 35.96], [1.36, 3.15, 35.99], [1.37, 3.15, 33.84], [-0.71, 3.15, 33.9], [-0.71, 3.14, 31.76], [1.36, 3.15, 31.76]], "relaxed_positions_A": [[2.25, 4.58, 7.35], [0.85, 1.48, 7.36], [0.07, 5.45, 7.83], [-3.16, 8.54, 7.83], [3.94, 6.29, 7.94], [-0.84, 9.39, 7.94], [2.27, 3.12, 9.92], [-5.36, 6.22, 9.92], [-0.01, 3.92, 10.35], [-3.08, 7.02, 10.35], [3.94, 4.77, 10.75], [-0.84, 7.86, 10.75], [-3.92, 7.85, 12.5], [0.83, 4.76, 12.5], [0.0, 2.47, 12.95], [3.1, 5.57, 12.95], [-2.27, 9.48, 13.39], [-0.83, 6.38, 13.39], [-3.92, 6.41, 15.12], [0.83, 3.31, 15.12], [0.0, 1.02, 15.57], [3.1, 4.12, 15.57], [-2.27, 8.03, 16.01], [-0.83, 11.13, 16.01], [2.27, 4.97, 17.74], [0.83, 1.87, 17.74], [0.0, 5.78, 18.19], [-3.1, 8.88, 18.19], [-2.27, 6.59, 18.63], [-0.83, 9.69, 18.63], [2.27, 3.52, 20.36], [-5.37, 6.62, 20.36], [0.0, 4.33, 20.81], [-3.1, 7.43, 20.81], [3.92, 5.14, 21.25], [-0.83, 8.24, 21.25], [-3.92, 8.28, 22.98], [0.83, 5.18, 22.98], [0.0, 2.89, 23.43], [3.1, 5.99, 23.43], [-2.27, 9.9, 23.87], [-0.83, 6.8, 23.87], [-3.93, 6.81, 25.6], [0.83, 3.71, 25.59], [0.01, 1.45, 26.03], [3.08, 4.55, 26.02], [-2.26, 8.44, 26.43], [-0.83, 11.53, 26.45], [2.23, 5.26, 28.31], [0.85, 2.15, 28.3], [-0.08, 12.28, 28.57], [-3.06, 9.19, 28.53], [-2.26, 6.98, 28.99], [-0.89, 10.04, 29.01], [-3.95, 4.58, 7.35], [0.85, 7.68, 7.36], [0.07, 11.64, 7.83], [3.03, 8.54, 7.83], [-2.25, 6.29, 7.94], [-0.84, 3.19, 7.94], [2.27, 9.32, 9.92], [0.83, 6.22, 9.92], [-0.01, 10.12, 10.35], [3.11, 7.02, 10.35], [-2.25, 4.77, 10.75], [-0.84, 1.67, 10.75], [2.27, 7.85, 12.5], [0.83, 10.95, 12.5], [0.0, 8.66, 12.95], [-3.1, 5.57, 12.95], [-2.27, 3.28, 13.39], [5.37, 6.38, 13.39], [2.27, 6.41, 15.12], [0.83, 9.51, 15.12], [0.0, 7.22, 15.57], [-3.1, 4.12, 15.57], [3.92, 8.03, 16.01], [-0.83, 4.93, 16.01], [-3.92, 4.97, 17.74], [0.83, 8.07, 17.74], [0.0, 11.97, 18.19], [3.1, 8.88, 18.19], [3.92, 6.59, 18.63], [-0.83, 3.49, 18.63], [2.27, 9.72, 20.36], [0.83, 6.62, 20.36], [0.0, 10.53, 20.81], [3.1, 7.43, 20.81], [-2.27, 5.14, 21.25], [-0.83, 2.04, 21.25], [2.27, 8.28, 22.98], [0.83, 11.37, 22.98], [0.0, 9.09, 23.43], [-3.1, 5.99, 23.43], [-2.27, 3.7, 23.87], [5.37, 6.8, 23.87], [2.26, 6.81, 25.6], [0.83, 9.9, 25.61], [0.01, 7.65, 26.05], [-3.11, 4.55, 26.07], [3.92, 8.44, 26.48], [-0.84, 5.34, 26.45], [-3.96, 5.25, 28.37], [0.85, 8.36, 28.38], [-0.07, 6.11, 28.57], [3.17, 9.21, 28.62], [3.94, 6.93, 28.92], [-0.82, 3.86, 28.94], [-2.75, 9.35, 48.67], [-0.69, 9.35, 48.68], [-0.69, 9.35, 46.57], [-2.75, 9.35, 46.55], [1.38, 9.35, 44.46], [-0.69, 9.36, 44.44], [-0.69, 9.36, 42.34], [-0.69, 11.42, 42.34], [-2.75, 9.36, 40.23], [-0.69, 9.36, 40.23], [-0.69, 9.36, 38.12], [-0.69, 7.29, 38.12], [-2.75, 9.36, 36.0], [-0.69, 9.36, 36.0], [-0.68, 9.36, 33.88], [-2.74, 9.35, 33.87], [-2.75, 9.37, 31.74], [-0.68, 9.37, 31.7], [-0.69, 11.42, 48.67], [-4.82, 5.22, 48.68], [-4.82, 5.22, 46.57], [-0.69, 11.42, 46.55], [-2.75, 5.22, 44.46], [-4.82, 5.22, 44.44], [-4.82, 5.22, 42.34], [-4.82, 7.29, 42.34], [-0.69, 11.42, 40.23], [-4.82, 5.22, 40.23], [-4.82, 5.22, 38.12], [1.38, 9.36, 38.12], [-0.69, 11.42, 36.0], [-4.81, 5.23, 36.0], [-4.81, 5.23, 33.87], [-0.68, 11.42, 33.88], [-0.69, 11.45, 31.76], [-4.81, 5.23, 31.76], [-4.82, 7.29, 48.67], [-2.75, 7.29, 48.68], [-2.75, 7.29, 46.57], [-4.82, 7.29, 46.55], [-0.69, 7.29, 44.46], [-2.75, 7.29, 44.44], [-2.75, 7.29, 42.34], [-2.75, 9.36, 42.34], [-4.82, 7.29, 40.23], [-2.75, 7.29, 40.23], [-2.75, 7.29, 38.12], [-2.75, 5.22, 38.12], [-4.81, 7.29, 36.0], [-2.75, 7.29, 36.0], [-2.75, 7.29, 33.88], [-4.8, 7.29, 33.88], [-4.82, 7.3, 31.75], [-2.74, 7.27, 31.69], [-0.69, 7.29, 48.67], [1.38, 7.29, 48.68], [1.38, 7.29, 46.57], [-0.69, 7.29, 46.55], [3.44, 7.29, 44.46], [1.38, 7.29, 44.44], [1.38, 7.29, 42.34], [1.38, 9.36, 42.34], [-0.69, 7.29, 40.23], [1.38, 7.29, 40.23], [1.38, 7.29, 38.12], [1.38, 5.22, 38.12], [-0.69, 7.29, 36.0], [1.38, 7.29, 36.0], [1.38, 7.29, 33.88], [-0.69, 7.3, 33.87], [-0.66, 7.28, 31.75], [1.37, 7.29, 31.76], [1.38, 9.35, 48.67], [-2.75, 3.16, 48.68], [-2.75, 3.16, 46.57], [1.38, 9.35, 46.55], [-0.69, 3.16, 44.46], [-2.75, 3.16, 44.44], [-2.75, 3.16, 42.34], [-2.75, 5.22, 42.34], [1.38, 9.36, 40.23], [-2.75, 3.16, 40.23], [-2.75, 3.16, 38.12], [3.44, 7.29, 38.12], [1.38, 9.36, 36.0], [-2.75, 3.16, 36.0], [-2.75, 3.16, 33.89], [1.37, 9.36, 33.88], [1.38, 9.36, 31.75], [-2.77, 3.16, 31.73], [-2.75, 5.22, 48.67], [-0.69, 5.22, 48.68], [-0.69, 5.22, 46.57], [-2.75, 5.22, 46.55], [1.38, 5.22, 44.46], [-0.69, 5.22, 44.44], [-0.69, 5.22, 42.34], [-0.69, 7.29, 42.34], [-2.75, 5.22, 40.23], [-0.69, 5.22, 40.23], [-0.69, 5.22, 38.12], [-0.69, 3.16, 38.12], [-2.75, 5.23, 36.0], [-0.69, 5.23, 36.0], [-0.68, 5.23, 33.88], [-2.75, 5.23, 33.88], [-2.75, 5.21, 31.76], [-0.68, 5.22, 31.79], [1.38, 5.22, 48.67], [3.44, 5.22, 48.68], [3.44, 5.22, 46.57], [1.38, 5.22, 46.55], [-0.69, 11.42, 44.46], [3.44, 5.22, 44.44], [3.44, 5.22, 42.34], [3.44, 7.29, 42.34], [1.38, 5.22, 40.23], [3.44, 5.22, 40.23], [3.44, 5.22, 38.12], [-2.75, 9.36, 38.12], [1.38, 5.22, 36.0], [3.44, 5.22, 36.0], [3.44, 5.23, 33.88], [1.38, 5.22, 33.89], [1.39, 5.22, 31.75], [3.44, 5.23, 31.78], [3.44, 7.29, 48.67], [-0.69, 1.09, 48.68], [-0.69, 1.09, 46.57], [3.44, 7.29, 46.55], [-4.82, 7.29, 44.46], [-0.69, 1.09, 44.44], [-0.69, 1.09, 42.34], [-0.69, 3.16, 42.34], [3.44, 7.29, 40.23], [-0.69, 1.09, 40.23], [-0.69, 1.09, 38.12], [-0.69, 11.42, 38.12], [3.44, 7.29, 36.0], [-0.68, 1.09, 36.0], [-0.68, 1.09, 33.88], [3.44, 7.3, 33.89], [3.43, 7.3, 31.78], [-0.68, 1.1, 31.78], [-0.69, 3.16, 48.67], [1.38, 3.16, 48.68], [1.38, 3.16, 46.57], [-0.69, 3.16, 46.55], [-2.75, 9.35, 44.46], [1.38, 3.16, 44.44], [1.38, 3.16, 42.34], [1.38, 5.22, 42.34], [-0.69, 3.16, 40.23], [1.38, 3.16, 40.23], [1.38, 3.16, 38.12], [-4.82, 7.29, 38.12], [-0.68, 3.16, 36.0], [1.38, 3.16, 36.0], [1.38, 3.16, 33.87], [-0.69, 3.16, 33.89], [-0.68, 3.15, 31.78], [1.39, 3.16, 31.75]], "largest_force_eV_per_A": 0.019}, "notes_on_the_results": {"warnings": ["The slab of RuAs₂ carries a field, by which its levels are put 0.14 eV lower at the interface than in its middle. The values are less sure for that.", "Alone, the slab of RuAs₂ has states deep in its gap, as a face that isn't fully reconstructed does. Its bare levels, the dipole and the work may therefore be far from a real surface's.", "The joined cell has next to no gap in r²SCAN, so the offsets depend on how the states there are filled."]}, "run_times": ["structure search with the learned potential PET-MAD and D3 (270 atoms): 301 s on 16 vCPUs (AMD EPYC).", "r²SCAN+rVV10 potentials and edges of a bulk crystal in our DFT code, 2 runs (2 to 6 atoms): 6 to 9 s each on 16 vCPUs (AMD EPYC, Intel Xeon).", "HSE06 band edges of a bulk crystal in our DFT code, 2 runs (2 to 6 atoms): 4 to 8 s each on 16 vCPUs (AMD EPYC).", "r²SCAN+rVV10 relaxation of a slab in our DFT code, 3 runs (108 to 270 atoms): 65 to 1,609 s each on 16 vCPUs (AMD EPYC).", "r²SCAN+rVV10 single point of a slab in our DFT code (270 atoms): 432 s on 60 vCPUs (AMD EPYC).", "r²SCAN+rVV10 single point of a slab in our DFT code, 2 runs (108 to 162 atoms): 102 to 194 s each on 16 vCPUs (AMD EPYC)."]}